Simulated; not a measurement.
{"series": "Interstitial F at the dislocations of Ta", "what_changes": "the dislocation", "about": "These values are gathered from the members' own records, and the series may have further members that aren't given here. A pair of members is compared in the methods that have both. The methods disagree on it if two put it in opposite orders, each by more than any stated margin, and it's otherwise too close to tell if one is within that margin. Signs are counted likewise. A percentage is null where the mean size is within the margin. Agreement between methods doesn't show that they're right.", "quantities": [{"quantity": "the binding energy at the best place found, in eV (positive for attraction)", "methods_and_checks": ["Plane-wave PAW DFT, on periodic arrays of dislocations 1 to 4 nm apart. PBEsol relaxed the structures, or RPBE those of Fe, Co and Ni, and the other methods are single points. This kind of calculation narrowly missed its check against measurements. r²SCAN gave 9 of 13 bindings within a factor of 1.5 (median error 18%), while H in Al, N in Fe, O in Ta and Ag in Al were 36 to 70% too weak. Differences between like cases had 13 of 16 signs right, but a median error of 53%, where 50% was allowed. That covers only the hosts Al, Fe, Ni, Cu, Ag, Ta and W."], "members": [{"member": "1/2⟨111⟩ 71° mixed dislocation", "PBEsol": 0.89, "r²SCAN": 0.71, "RPBE": 0.86}, {"member": "1/2⟨111⟩ edge dislocation", "PBEsol": 0.95, "r²SCAN": 0.76, "RPBE": 0.9}, {"member": "1/2⟨111⟩ screw dislocation", "PBEsol": 0.25, "r²SCAN": 0.13, "RPBE": 0.18}, {"member": "⟨100⟩ edge dislocation", "PBEsol": 1.79, "r²SCAN": 1.66, "RPBE": 1.74}], "agreement": {"margin": 0.03, "all methods": {"on_each_member's_sign": {"agree": 4, "disagree": 0}, "on_each_pair's_order": {"agree": 6, "disagree": 0}}, "r²SCAN against PBEsol": {"on_each_member's_sign": {"agree": 4, "disagree": 0}, "on_each_pair's_order": {"agree": 6, "disagree": 0}, "mean_difference": -0.155, "mean_absolute_difference_as_percent_of_the_mean_size": 16.0, "mean_absolute_difference_in_changes_between_members_as_percent_of_their_mean_size": 5.6}, "RPBE against PBEsol": {"on_each_member's_sign": {"agree": 4, "disagree": 0}, "on_each_pair's_order": {"agree": 6, "disagree": 0}, "mean_difference": -0.05, "mean_absolute_difference_as_percent_of_the_mean_size": 5.2, "mean_absolute_difference_in_changes_between_members_as_percent_of_their_mean_size": 2.6}}}]}